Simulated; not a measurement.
{"title": "Ordered monolayers of R–SH (R = 12,12,12-trifluorododecyl) on bare TiN(100)", "method": "Plane-wave PAW DFT in VASP 6.6.1, at 0 K with no vibrations. rev-vdW-DF2 relaxed the structures, and r²SCAN+rVV10, optB88-vdW and BEEF-vdW are single points on those. The three vdW-DFs use VASP's recommended PAW datasets at 500 eV, and r²SCAN+rVV10 harder ones at 600 eV. The single points have real-space projectors, a dipole correction and on a metal a finer mesh of k-points than the relaxations. Smearing is Gaussian, of 0.15 eV on a metal and otherwise 0.03, and energies are extrapolated to none. At each density, rigid molecules with extended chains were packed from random starts, the learned potential PET-MAD-S with D3 relaxed and varied the best of those, and DFT relaxed the lowest few. The free molecule is the lowest of up to four conformers, with its chain extended.", "known_errors": "This kind of calculation missed our marks against measured monolayers, each of which was compared at its measured density, or else at the one with the lowest energy per molecule. For 33 layers the change of work function was off by 0.5 to 0.6 eV (69 to 87%, by the functional), mostly too negative, which is about as poor as guessing one value. Only 8 of those were measured from a clean face, and there rev-vdW-DF2 was off by 0.4 eV (56%). The tilts of 22 were off by 23° (109%), mostly too large. The thicknesses of 13 were off by 18%, and the densities of 18 by 19%, both mostly too small. The energies are unchecked. A second, harder search of 55 random layers found a packing over 0.1 eV lower for 3 of them, by up to 0.3 eV (16%). It moved their changes of work function, which depend strongly on the packing, by about 0.14 eV (12%) on average, and by up to 1.6 eV. Finer k-points moved 16 layers' energies by at most 0.02 eV (0.3% on average). The layer is a perfect crystal with at most three molecules in its cell, on a flat face. So small a cell can space the heads unevenly, which overstates a layer's crowding. A real layer has disordered chains, domains and pinholes, and may rebuild the face, as thiolates do on Cu, Ag and Au by binding adatoms. The search started from the stated form of the head, with acidic protons free to move, so another form may be lower. No barrier to forming the layer, or to its falling apart, was calculated. The energies leave out the entropy that a gas loses on binding, and any solvent, so they don't by themselves say which density forms. ", "face": {"name": "bare TiN(100)", "made": "The slab was cut from the bulk crystal, with 4 atomic layers. The lowest 2 are held at the bulk's places. It keeps the lattice constants of r²SCAN+rVV10, and was relaxed again in each layer's own cell."}, "molecule": {"formula": "C₁₂H₂₃F₃S", "smiles": "SCCCCCCCCCCCC(F)(F)F", "R": "12,12,12-trifluorododecyl"}, "equation": "R–SH → RS* + ½ H₂", "notation": "* marks what is on the face, and a negative energy is downhill from the clean face and the gas. A tilt is from the face's normal, and the thickness runs from the clean face's highest atom to each molecule's highest, both other than H, and is averaged over the cell's molecules. The change of work function is that of the vacuum level over the face, against that under the slab.", "layers": [{"molecules_per_nm²": 4.48, "area_per_molecule_Å²": 22.3, "molecules_in_the_cell": 2, "k_points": "6×6", "energy_of_the_equation_per_molecule_eV": {"rev-vdW-DF2": -2.13, "r²SCAN+rVV10": -2.34, "optB88-vdW": -2.66, "BEEF-vdW": -1.64}, "energy_per_area_in_rev-vdW-DF2_eV_per_nm²": -9.5, "change_of_work_function_eV": {"rev-vdW-DF2": 2.75, "r²SCAN+rVV10": 2.98, "optB88-vdW": 2.81, "BEEF-vdW": 2.91}, "work_function_of_the_clean_slab_eV": {"rev-vdW-DF2": 3.19, "r²SCAN+rVV10": 2.78, "optB88-vdW": 3.18, "BEEF-vdW": 3.14}, "tilt_of_each_tail_degrees": [40, 40], "thickness_Å": 15.0, "gauche_bonds_within_the_cell's_tails": 0, "each_molecule's_bonds_to_the_face_Å": ["S–Ti 2.54, S–Ti 2.70", "S–Ti 2.59, S–Ti 2.66"], "packings_relaxed_with_the_potential": 80, "DFT's_other_packings_above_it_eV_per_molecule": [0.13, 0.13]}, {"molecules_per_nm²": 3.74, "area_per_molecule_Å²": 26.8, "molecules_in_the_cell": 1, "k_points": "7×10", "energy_of_the_equation_per_molecule_eV": {"rev-vdW-DF2": -2.06, "r²SCAN+rVV10": -2.33, "optB88-vdW": -2.59, "BEEF-vdW": -1.37}, "energy_per_area_in_rev-vdW-DF2_eV_per_nm²": -7.7, "change_of_work_function_eV": {"rev-vdW-DF2": 2.22, "r²SCAN+rVV10": 2.43, "optB88-vdW": 2.27, "BEEF-vdW": 2.36}, "work_function_of_the_clean_slab_eV": {"rev-vdW-DF2": 3.2, "r²SCAN+rVV10": 2.8, "optB88-vdW": 3.2, "BEEF-vdW": 3.15}, "tilt_of_each_tail_degrees": [53], "thickness_Å": 12.5, "gauche_bonds_within_the_cell's_tails": 0, "each_molecule's_bonds_to_the_face_Å": ["S–Ti 2.58, S–Ti 2.70"], "packings_relaxed_with_the_potential": 60, "DFT's_other_packings_above_it_eV_per_molecule": [0.0, 0.0]}, {"molecules_per_nm²": 3.2, "area_per_molecule_Å²": 31.2, "molecules_in_the_cell": 2, "k_points": "5×6", "energy_of_the_equation_per_molecule_eV": {"rev-vdW-DF2": -2.1, "r²SCAN+rVV10": -2.31, "optB88-vdW": -2.6, "BEEF-vdW": -1.68}, "energy_per_area_in_rev-vdW-DF2_eV_per_nm²": -6.7, "change_of_work_function_eV": {"rev-vdW-DF2": 2.03, "r²SCAN+rVV10": 2.23, "optB88-vdW": 2.08, "BEEF-vdW": 2.15}, "work_function_of_the_clean_slab_eV": {"rev-vdW-DF2": 3.18, "r²SCAN+rVV10": 2.79, "optB88-vdW": 3.19, "BEEF-vdW": 3.14}, "tilt_of_each_tail_degrees": [54, 56], "thickness_Å": 12.1, "gauche_bonds_within_the_cell's_tails": 0, "each_molecule's_bonds_to_the_face_Å": ["S–Ti 2.57, S–Ti 2.71", "S–Ti 2.54, S–Ti 2.74"], "packings_relaxed_with_the_potential": 80, "DFT's_other_packings_above_it_eV_per_molecule": [0.02, 0.02]}], "between_the_densities": {"molecules_per_nm²_with_the_lowest_energy_per_molecule": {"rev-vdW-DF2": 4.48, "r²SCAN+rVV10": 4.48, "optB88-vdW": 4.48, "BEEF-vdW": 3.2}, "one_density_is_within_0.05_eV_of_the_lowest_in_every_method": true, "energy_of_each_added_molecule_eV": {"from 3.20 to 3.74 per nm²": {"rev-vdW-DF2": -1.8, "r²SCAN+rVV10": -2.5, "optB88-vdW": -2.5, "BEEF-vdW": 0.5}, "from 3.74 to 4.48 per nm²": {"rev-vdW-DF2": -2.5, "r²SCAN+rVV10": -2.4, "optB88-vdW": -3.0, "BEEF-vdW": -3.0}}, "note": "An added molecule's energy is a small difference between two layers, which magnifies their errors several times."}, "structure_of_one_layer": {"molecules_per_nm²": 4.48, "cell_Å": [[5.799, 3.314, 0.0], [-3.314, 5.799, 0.0], [0.0, 0.0, 42.0]], "atoms_Å": ["Ti -0.41 2.07 1.00 held", "N 1.66 2.49 1.00 held", "Ti 1.66 2.49 3.11 held", "N 3.73 2.90 3.11 held", "Ti 3.71 2.88 5.22", "N -0.00 -0.01 5.27", "Ti 0.01 -0.04 7.39", "N 2.96 7.01 7.31", "Ti 1.24 4.56 1.00 held", "N 3.31 4.97 1.00 held", "Ti 3.31 4.97 3.11 held", "N -0.41 2.07 3.11 held", "Ti -0.39 2.06 5.22", "N 1.65 2.49 5.27", "Ti 1.61 2.47 7.39", "N -1.24 6.21 7.47", "Ti 2.90 7.04 1.00 held", "N -0.83 4.14 1.00 held", "Ti -0.83 4.14 3.11 held", "N 1.24 4.56 3.11 held", "Ti 1.22 4.57 5.23", "N 3.31 4.97 5.24", "Ti 3.31 4.97 7.22", "N 3.66 2.93 7.26", "Ti -1.24 6.21 1.00 held", "N 0.83 6.63 1.00 held", "Ti 0.83 6.63 3.11 held", "N 2.90 7.04 3.11 held", "Ti 2.92 7.07 5.23", "N -0.82 4.14 5.28", "Ti -0.77 4.14 7.39", "N -0.45 2.01 7.27", "Ti 3.73 2.90 1.00 held", "N 0.00 0.00 1.00 held", "Ti 0.00 0.00 3.11 held", "N -1.24 6.21 3.11 held", "Ti -1.24 6.21 5.27", "N 0.83 6.63 5.28", "Ti 0.83 6.68 7.38", "N 1.28 4.62 7.29", "S 1.45 8.19 9.54", "C 2.68 7.57 10.73", "C 3.52 8.67 11.38", "C 4.26 8.13 12.60", "C 5.14 9.14 13.33", "C 5.83 8.54 14.56", "C 6.75 9.50 15.30", "C 7.42 8.87 16.52", "C 8.37 9.81 17.27", "C 9.01 9.15 18.49", "C 9.93 10.08 19.28", "C 10.50 9.40 20.52", "C 11.37 10.30 21.35", "F 11.90 9.67 22.44", "F 12.45 10.78 20.62", "F 10.71 11.41 21.80", "H 3.34 6.83 10.24", "H 2.11 7.03 11.51", "H 2.86 9.51 11.68", "H 4.23 9.09 10.64", "H 3.52 7.72 13.32", "H 4.88 7.26 12.30", "H 5.90 9.55 12.64", "H 4.52 10.01 13.64", "H 6.40 7.65 14.25", "H 5.05 8.17 15.26", "H 7.53 9.87 14.61", "H 6.18 10.40 15.62", "H 6.64 8.51 17.22", "H 7.98 7.96 16.20", "H 9.17 10.15 16.58", "H 7.82 10.72 17.58", "H 9.57 8.25 18.18", "H 8.20 8.80 19.17", "H 10.76 10.42 18.63", "H 9.38 10.99 19.58", "H 9.69 9.05 21.18", "H 11.12 8.52 20.26", "S 0.35 3.09 9.56", "C 1.41 4.23 10.53", "C 2.08 3.51 11.69", "C 3.07 4.41 12.43", "C 3.77 3.73 13.61", "C 4.72 4.68 14.35", "C 5.40 4.05 15.57", "C 6.33 5.01 16.31", "C 6.99 4.41 17.54", "C 7.94 5.38 18.25", "C 8.55 4.82 19.54", "C 9.49 5.85 20.18", "C 10.05 5.44 21.52", "F 10.90 6.41 22.01", "F 9.08 5.26 22.45", "F 10.78 4.28 21.46", "H 0.79 5.08 10.88", "H 2.18 4.66 9.85", "H 2.61 2.62 11.30", "H 1.31 3.14 12.39", "H 3.84 4.78 11.71", "H 2.55 5.31 12.80", "H 3.01 3.34 14.31", "H 4.34 2.85 13.24", "H 4.15 5.57 14.68", "H 5.49 5.06 13.65", "H 4.62 3.68 16.27", "H 5.97 3.16 15.25", "H 7.11 5.37 15.61", "H 5.76 5.92 16.61", "H 6.21 4.08 18.26", "H 7.54 3.49 17.26", "H 7.40 6.31 18.48", "H 8.75 5.66 17.55", "H 7.76 4.56 20.25", "H 9.11 3.89 19.33", "H 10.36 6.05 19.52", "H 8.96 6.80 20.34"]}, "run_times": ["rev-vdW-DF2 relaxation of a molecule in VASP, with the learned potential PET-MAD-S choosing the steps, 2 runs (39 atoms): 361 to 436 s each on 32 vCPUs (AMD EPYC).", "single points of a molecule in VASP, in rev-vdW-DF2, optB88-vdW, BEEF-vdW (39 atoms): 687 s on 32 vCPUs (AMD EPYC).", "single points of a molecule in VASP, in r²SCAN+rVV10 (39 atoms): 349 s on 32 vCPUs (AMD EPYC).", "rev-vdW-DF2 relaxation of a molecule in VASP, with the learned potential PET-MAD-S choosing the steps (2 atoms): 160 s on 8 vCPUs (AMD EPYC).", "single points of a molecule in VASP, in rev-vdW-DF2, optB88-vdW, BEEF-vdW (2 atoms): 206 s on 8 vCPUs (AMD EPYC).", "single points of a molecule in VASP, in r²SCAN+rVV10 (2 atoms): 183 s on 8 vCPUs (AMD EPYC).", "search over packings with the learned potential PET-MAD-S and D3, 2 runs (116 to 132 atoms): 491 to 582 s each on 32 vCPUs (AMD EPYC, Intel Xeon).", "rev-vdW-DF2 relaxation in VASP, with the learned potential PET-MAD-S choosing the steps, 11 runs (56 to 132 atoms): 1,109 to 8,758 s each on 32 vCPUs (AMD EPYC, Intel Xeon).", "rev-vdW-DF2 relaxation in VASP, with the learned potential PET-MAD-S choosing the steps, 5 runs (24 to 40 atoms): 1,308 to 7,498 s each on 16 vCPUs (AMD EPYC, Intel Xeon).", "single points in VASP, in rev-vdW-DF2, optB88-vdW, BEEF-vdW, 5 runs (56 to 132 atoms): 1,851 to 6,926 s each on 32 vCPUs (AMD EPYC, Intel Xeon).", "single points in VASP, in rev-vdW-DF2, optB88-vdW, BEEF-vdW, 3 runs (24 to 40 atoms): 1,987 to 7,409 s each on 16 vCPUs (AMD EPYC).", "single points in VASP, in r²SCAN+rVV10, 6 runs (24 to 132 atoms): 3,061 to 17,752 s each on 32 vCPUs (AMD EPYC).", "single points in VASP, in rev-vdW-DF2, with spin, 3 runs (62 to 132 atoms): 996 to 3,002 s each on 32 vCPUs (AMD EPYC, Intel Xeon).", "search over packings with the learned potential PET-MAD-S and D3 (62 atoms): 211 s on 16 vCPUs (AMD EPYC)."]}